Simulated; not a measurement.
{"material": "P2₁/c MoO₂(10-1) on R-3m GeSb₂Te₄(0001)", "family": "metals on semiconductors and insulators", "design": {"substrate": "GeSb2Te4", "film": "MoO2", "fit": 1}, "method": "One abrupt interface between two stoichiometric slabs in vacuum, at 0 K, with the film strained to the substrate. Indices are on the axes of each space group's standard setting. Each crystal was relaxed beforehand in r²SCAN+rVV10 in VASP. The learned potential PET-MAD ranked its faces and endings, and with D3 chose the arrangement, and but for magnetic metals and some other magnets set the film's thinning and inner displacements and each slab's far face, which DFT holds as they are. r²SCAN+rVV10 in our DFT code (PAW, 480 eV, dipole correction) relaxed up to 6 Å on each side of the interface, and the same atoms of each slab alone, for up to three pairs of endings. The values are those of the pair with the highest work of separation less the cost of its two cuts, which is the potential's less what the bare slabs gain in DFT. Band edges are those of the unstrained bulk crystals in HSE06, plus any spin–orbit shift, lined up by the atoms' potentials in each slab's middle, and followed to the interface along any field there. The spin–orbit shifts of GeSb₂Te₄ are HSE06's own, on that build. They're how far the whole zone's edges move, against the mean potential, when the coupling is turned on.", "check_against_measurements": {"summary": "The barriers were compared with published measurements on 249 pairs, whatever face was measured and with a pair's two barriers related by its measured gap, and were 0.45 eV off for electrons and 0.53 for holes (root mean square), with the largest misses on wide gaps. Their differences between two substrates under one metal beat predicting none, though for electrons only narrowly without the gaps of over 5 eV, but those between two metals on one substrate didn't: they were 0.44 eV off against 0.38, though 70% of those measured at 0.2 eV or more had the right sign. The works were compared with those of 62 pairs, mostly from liquid drops on ceramics or glass and then raised by 28% (the median by which the solid metals' calculated surface energies exceed their liquids' measured surface tensions), and were 0.76 J/m² too high on average, most of all on nitrides, SiC and diamond, and their differences were worse than predicting none (1.04 against 0.54 J/m²). The dipole is unchecked. Where two metals' barriers were calculated to differ by 0.65 eV or more, the measured difference was typically a third of that, so a ranking of metals is the calculation's, and may not hold in real contacts. The 25 electron barriers that were calculated at 0.6 eV or less, with 1.5 eV or more for holes, were 0.5 eV too low on average. About a fifth of the library was added after this comparison: most of its magnets, ordered alloys and semimetals, every crystal of over 24 atoms, and those with Pr, Nd or a noble gas. Eleven electron barriers with those metals, seven of them Cr's, were then 0.77 eV off, or 0.43 without Cr on BN, which was 2.2 eV too low. Three more were stopped unfinished.", "properties": {"electron barrier": {"bar": "missed, with an error in a change of substrate of 0.63 eV, against a bar of 0.40 and 1.31 for predicting no change", "least_change_taken_as_resolved": "0.65 eV"}, "hole barrier": {"bar": "missed, with an error in a change of substrate of 0.80 eV, against a bar of 0.40 and 1.71 for predicting no change", "least_change_taken_as_resolved": "0.8 eV"}}, "failed": {"a barrier's change between two metals on one substrate": "an error of 0.44 eV, against a bar of 0.40 and 0.38 for predicting no change", "work of separation": "an error in a change of 1.04 J/m², against a bar of 0.45 and 0.54 for predicting no change"}}, "known_limit": "Against measurements of liquid metals on crystals with a gap, this method's works of separation did worse than predicting no change. They are those of ideal, clean faces, and can be many times the measured ones, above all on diamond, SiC and nitrides. Our DFT code often warns that a k-mesh, which is shifted off Γ, lacks the crystal's symmetry. For 107 bulk crystals with that warning, the HSE06 gaps were within 0.1 eV of VASP's. Its effect on the slabs is untested.", "warnings": ["MoO₂ is taken to have no magnetic order, and so has no spin here, whether or not r²SCAN would give it a moment.", "GeSb₂Te₄ is a small ordered cell, which stands for a crystal whose mixed atoms are usually disordered. Its gap and band edges may differ from a random one's by a few tenths of an eV.", "Nothing tests how far the two crystals would react in time, or whether this interface could be grown. Other faces, endings or oxygen contents can give very different values."], "caution": "Some of these results are doubtful; see the notes after them.", "substrate": {"formula": "GeSb2Te4", "space_group": "R-3m", "lattice_lengths_A": [4.26, 4.26, 41.25], "face": "(0001)", "cells_in_the_ending": 1, "outer_planes_before_relaxing": "Te, Sb at 1.7 Å", "on_the_relaxed_bare_face": "each element's outermost atom lies at a depth of 0.0 Å for Te, 1.7 Å for Sb and 5.4 Å for Ge", "hse06_gap_eV": 0.12, "r2scan_rvv10_gap_without_spin_orbit_coupling_eV": 0.31, "spin_orbit_coupling_included": true, "bare_ionisation_energy_eV": 4.57, "bare_electron_affinity_eV": 4.44}, "film": {"formula": "MoO2", "space_group": "P2_1/c", "lattice_lengths_A": [5.534, 4.865, 5.636], "face": "(10-1)", "cells_in_the_ending": 1, "outer_planes_before_relaxing": "O₂, Mo₂ at 1.1 Å, O₂ at 2.2 Å, O₂ at 2.5 Å (the cut goes through a plane of O₃, and leaves it partly filled, with O₂)", "on_the_relaxed_bare_face": "each element's outermost atom lies at a depth of 0.0 Å for O and 1.2 Å for Mo", "note": "The lattice lengths are the unstrained crystal's, and the bare levels the strained film's.", "bare_work_function_eV": 4.79}, "fit": "4 cells of MoO₂(10-1) on 7 of GeSb₂Te₄(0001), with [1-21] along [41-50], in 110.0 Å² and 218 atoms; the film is strained by +1.2% and +0.3% in the plane and −1.0% along its normal", "values": {"electron_barrier_eV": 0.31, "hole_barrier_eV": -0.19, "work_of_separation_J_per_m2": 0.28, "shortest_distance_across_A": 3.14, "interface_dipole_eV": 0.04}, "standard_errors": {"electron_barrier_eV": 0.2, "hole_barrier_eV": 0.2, "interface_dipole_eV": 0.2}, "definitions": {"electron_barrier_eV": "The substrate's conduction edge less the Fermi level.", "hole_barrier_eV": "The Fermi level less the substrate's valence edge.", "work_of_separation_J_per_m2": "The energy to part the interface into two relaxed slabs, with the film still strained.", "shortest_distance_across_A": "The shortest distance between an atom of the substrate and one of the film.", "interface_dipole_eV": "How far joining raises the film's levels against the substrate's, from where a common vacuum level puts them.", "standard_errors": "Rough allowances for tied endings, a field in a slab, charge in r²SCAN's bands or a semimetal's gap on the k-mesh. They aren't statistical, and leave out the method's own error."}, "search": ["the learned potential PET-MAD, with D3's dispersion, relaxed 32 placings, and has a work of separation of 0.22 J/m² for this one", "GeSb₂Te₄ ends, before relaxing and in one cell of its face, in Te, Sb at 1.7 Å", "MoO₂ ends, before relaxing and in one cell of its face, in O₂, Mo₂ at 1.1 Å, O₂ at 2.2 Å, O₂ at 2.5 Å (the cut goes through a plane of O₃, and leaves it partly filled, with O₂)"], "other_endings": [], "bonding": "shortest distance across 3.14 Å (O–Te, the film's atom first); contacts within 1.17 times their covalent radii and 0.7 Å of both atoms' shortest: none", "structure": {"cell_A": [[-2.13, 11.067, 0.0], [-8.52, -7.378, 0.0], [0.0, 0.0, 53.76]], "symbols": "Te Sb Te Ge Te Sb Te Te Sb Te Ge Te Sb Te Te Sb Te Ge Te Sb Te Te Sb Te Ge Te Sb Te Te Sb Te Ge Te Sb Te Te Sb Te Ge Te Sb Te Te Sb Te Ge Te Sb Te Te Sb Te Ge Te Sb Te Te Sb Te Ge Te Sb Te Te Sb Te Ge Te Sb Te Te Sb Te Ge Te Sb Te Te Sb Te Ge Te Sb Te Te Sb Te Ge Te Sb Te Te Sb Te Ge Te Sb Te O O Mo Mo O O O O Mo Mo O O O O Mo Mo O O O O Mo Mo O O O O Mo Mo O O O O Mo Mo O O O O Mo Mo O O O O Mo Mo O O O O Mo Mo O O O O Mo Mo O O O O Mo Mo O O O O Mo Mo O O O O Mo Mo O O O O Mo Mo O O O O Mo Mo O O O O Mo Mo O O O O Mo Mo O O O O Mo Mo O O O O Mo Mo O O O O Mo Mo O O", "substrate_atoms": 98, "positions_from_the_learned_potential_A": [[-6.39, -1.23, 7.05], [-4.25, -2.46, 8.74], [-6.39, -3.69, 10.75], [-6.39, -1.23, 12.41], [-4.26, -2.46, 14.1], [-4.26, -0.0, 16.11], [-6.39, -1.23, 17.81], [-4.26, -2.46, 20.76], [-6.39, -3.69, 22.46], [-6.39, -1.23, 24.47], [-4.26, -2.46, 26.16], [-4.27, 0.0, 27.8], [-6.39, -1.23, 29.82], [-4.26, -2.47, 31.49], [-8.52, 2.46, 7.05], [-6.38, 1.23, 8.74], [-8.52, 0.0, 10.75], [-8.52, 2.46, 12.41], [-6.39, 1.23, 14.1], [-6.39, 3.69, 16.11], [-8.52, 2.46, 17.81], [-6.39, 1.23, 20.76], [-8.52, 0.0, 22.46], [-8.52, 2.46, 24.47], [-6.39, 1.23, 26.16], [-6.4, 3.69, 27.8], [-8.53, 2.46, 29.83], [-6.38, 1.22, 31.5], [-4.26, 2.46, 7.05], [-2.12, 1.23, 8.74], [-4.26, 0.0, 10.75], [-4.26, 2.46, 12.41], [-2.13, 1.23, 14.1], [-2.13, 3.69, 16.11], [-4.26, 2.46, 17.81], [-2.13, 1.23, 20.76], [-4.26, 0.0, 22.46], [-4.26, 2.46, 24.47], [-2.13, 1.23, 26.16], [-2.12, 3.7, 27.81], [-4.26, 2.45, 29.82], [-2.15, 1.26, 31.51], [-6.39, 6.15, 7.05], [-4.25, 4.92, 8.74], [-6.39, 3.69, 10.75], [-6.39, 6.15, 12.41], [-4.26, 4.92, 14.1], [-4.26, 7.38, 16.11], [-6.39, 6.15, 17.81], [-4.26, 4.92, 20.76], [-6.39, 3.69, 22.46], [-6.39, 6.15, 24.47], [-4.26, 4.92, 26.16], [-4.26, 7.39, 27.81], [-6.39, 6.14, 29.81], [-4.27, 4.94, 31.5], [-8.52, -4.92, 7.05], [-8.51, 4.92, 8.74], [-8.52, -7.38, 10.75], [-8.52, -4.92, 12.41], [-8.52, 4.92, 14.1], [-6.39, -3.69, 16.11], [-8.52, -4.92, 17.81], [-8.52, 4.92, 20.76], [-10.65, 3.69, 22.46], [-8.52, -4.92, 24.47], [-8.52, 4.92, 26.16], [-6.39, -3.69, 27.8], [-8.53, -4.91, 29.84], [-8.51, 4.9, 31.51], [-2.13, 6.15, 7.05], [-8.51, -2.46, 8.74], [-2.13, 3.69, 10.75], [-2.13, 6.15, 12.41], [-8.52, -2.46, 14.1], [-8.52, -0.0, 16.11], [-2.13, 6.15, 17.81], [-8.52, -2.46, 20.76], [-2.13, 3.69, 22.46], [-2.13, 6.15, 24.47], [-8.52, -2.46, 26.16], [-8.51, -0.0, 27.8], [-2.14, 6.15, 29.85], [-8.52, -2.47, 31.53], [-2.13, -1.23, 7.05], [-2.12, 8.61, 8.74], [-4.26, 7.38, 10.75], [-2.13, -1.23, 12.41], [-2.13, 8.61, 14.1], [-0.0, -0.0, 16.11], [-2.13, -1.23, 17.81], [-2.13, 8.61, 20.76], [-4.26, 7.38, 22.46], [-2.13, -1.23, 24.47], [-2.13, 8.61, 26.16], [-10.64, 3.69, 27.8], [-2.13, -1.23, 29.84], [-2.15, 8.62, 31.54], [-6.33, -4.35, 46.71], [-8.0, -6.55, 46.38], [-5.3, -3.44, 45.41], [-7.23, -5.2, 45.25], [-0.59, 2.05, 44.51], [-6.96, -3.42, 44.32], [-6.46, 6.65, 44.13], [-8.45, 4.82, 44.0], [-1.58, 3.01, 43.02], [-6.69, 5.1, 42.89], [-8.32, -4.07, 42.02], [-6.05, -2.25, 41.86], [-9.84, 4.19, 41.73], [-7.71, 6.15, 41.56], [-7.44, -5.22, 40.66], [-0.74, 0.46, 40.49], [-6.87, -3.52, 39.6], [-0.49, 2.13, 39.44], [-8.53, 4.88, 39.3], [-6.26, 6.69, 39.13], [-7.89, -2.48, 38.27], [-8.74, 3.3, 38.14], [-6.13, -2.2, 37.17], [-8.12, -4.04, 37.03], [-7.6, 6.03, 36.8], [-9.73, 4.26, 36.65], [-5.23, -3.25, 35.91], [-7.15, -5.0, 35.75], [-8.69, -5.62, 34.74], [-6.16, -4.04, 34.42], [-5.26, 3.03, 46.71], [-6.94, 0.83, 46.38], [-4.23, 3.93, 45.41], [-6.16, 2.18, 45.25], [-8.04, 2.05, 44.51], [-5.9, 3.95, 44.32], [-3.26, 2.96, 44.13], [-5.25, 1.13, 44.0], [-9.03, 3.01, 43.02], [-3.5, 1.42, 42.89], [-7.26, 3.31, 42.02], [-4.98, 5.13, 41.86], [-6.64, 0.5, 41.73], [-4.52, 2.46, 41.56], [-6.38, 2.16, 40.66], [-8.2, 0.46, 40.49], [-5.8, 3.86, 39.6], [-7.94, 2.13, 39.43], [-5.34, 1.19, 39.3], [-3.06, 3.0, 39.13], [-6.82, 4.89, 38.27], [-5.55, -0.39, 38.13], [-5.06, 5.18, 37.16], [-7.05, 3.34, 37.03], [-4.4, 2.34, 36.8], [-6.54, 0.57, 36.64], [-4.15, 4.12, 35.91], [-6.09, 2.38, 35.75], [-7.64, 1.79, 34.76], [-5.09, 3.32, 34.42], [-9.52, -0.66, 46.71], [-2.68, 4.51, 46.38], [-8.49, 0.24, 45.41], [-1.9, 5.87, 45.25], [-3.78, 5.74, 44.51], [-1.64, 7.64, 44.32], [-7.52, -0.73, 44.13], [-0.99, 4.82, 44.0], [-4.77, 6.7, 43.02], [-7.76, -2.27, 42.89], [-3.0, 7.0, 42.02], [-9.24, 1.44, 41.86], [-2.39, 4.19, 41.73], [-8.78, -1.23, 41.56], [-2.12, 5.85, 40.66], [-3.94, 4.15, 40.49], [-1.54, 7.54, 39.6], [-3.68, 5.82, 39.43], [-1.08, 4.88, 39.3], [-7.32, -0.69, 39.13], [-2.56, 8.58, 38.27], [-1.29, 3.3, 38.14], [-9.32, 1.49, 37.16], [-2.79, 7.03, 37.03], [-8.66, -1.35, 36.8], [-2.27, 4.26, 36.65], [-8.42, 0.44, 35.9], [-1.82, 6.07, 35.75], [-3.37, 5.46, 34.75], [-9.34, -0.37, 34.42], [-2.07, -0.66, 46.71], [-3.74, -2.86, 46.38], [-1.04, 0.24, 45.41], [-2.97, -1.51, 45.25], [-4.85, -1.64, 44.51], [-2.7, 0.27, 44.32], [-2.2, 10.34, 44.13], [-4.19, 8.51, 44.0], [-5.84, -0.68, 43.02], [-2.43, 8.79, 42.89], [-4.07, -0.38, 42.02], [-1.79, 1.44, 41.86], [-5.58, 7.88, 41.73], [-3.45, 9.84, 41.56], [-3.18, -1.53, 40.66], [-5.0, -3.23, 40.49], [-2.61, 0.17, 39.6], [-4.75, -1.56, 39.44], [-4.27, 8.57, 39.3], [-10.52, 3.0, 39.13], [-3.63, 1.21, 38.27], [-4.48, 6.99, 38.13], [-1.86, 1.49, 37.15], [-3.85, -0.35, 37.03], [-3.34, 9.72, 36.81], [-5.47, 7.95, 36.65], [-0.96, 0.44, 35.9], [-2.89, -1.31, 35.76], [-4.45, -1.89, 34.78], [-1.89, -0.38, 34.43]], "relaxed_positions_A": [[-6.39, -1.23, 7.05], [-4.25, -2.46, 8.74], [-6.39, -3.69, 10.75], [-6.39, -1.23, 12.41], [-4.26, -2.46, 14.1], [-4.26, 0.0, 16.11], [-6.39, -1.23, 17.81], [-4.26, -2.46, 20.76], [-6.39, -3.69, 22.46], [-6.39, -1.23, 24.47], [-4.26, -2.46, 26.16], [-4.27, -0.01, 27.84], [-6.38, -1.23, 29.86], [-4.23, -2.49, 31.54], [-8.52, 2.46, 7.05], [-6.38, 1.23, 8.74], [-8.52, 0.0, 10.75], [-8.52, 2.46, 12.41], [-6.39, 1.23, 14.1], [-6.39, 3.69, 16.11], [-8.52, 2.46, 17.81], [-6.39, 1.23, 20.76], [-8.52, 0.0, 22.46], [-8.52, 2.46, 24.47], [-6.39, 1.23, 26.16], [-6.41, 3.68, 27.82], [-8.51, 2.48, 29.88], [-6.35, 1.21, 31.58], [-4.26, 2.46, 7.05], [-2.12, 1.23, 8.74], [-4.26, 0.0, 10.75], [-4.26, 2.46, 12.41], [-2.13, 1.23, 14.1], [-2.13, 3.69, 16.11], [-4.26, 2.46, 17.81], [-2.13, 1.23, 20.76], [-4.26, 0.0, 22.46], [-4.26, 2.46, 24.47], [-2.13, 1.23, 26.16], [-2.12, 3.68, 27.85], [-4.24, 2.46, 29.85], [-2.16, 1.27, 31.55], [-6.39, 6.15, 7.05], [-4.25, 4.92, 8.74], [-6.39, 3.69, 10.75], [-6.39, 6.15, 12.41], [-4.26, 4.92, 14.1], [-4.26, 7.38, 16.11], [-6.39, 6.15, 17.81], [-4.26, 4.92, 20.76], [-6.39, 3.69, 22.46], [-6.39, 6.15, 24.47], [-4.26, 4.92, 26.16], [-4.25, 7.38, 27.84], [-6.39, 6.14, 29.82], [-4.26, 4.94, 31.51], [-8.52, -4.92, 7.05], [-8.51, 4.92, 8.74], [-8.52, -7.38, 10.75], [-8.52, -4.92, 12.41], [-8.52, 4.92, 14.1], [-6.39, -3.69, 16.11], [-8.52, -4.92, 17.81], [-8.52, 4.92, 20.76], [-10.65, 3.69, 22.46], [-8.52, -4.92, 24.47], [-8.52, 4.92, 26.16], [-6.4, -3.69, 27.83], [-8.53, -4.91, 29.88], [-8.48, 4.91, 31.56], [-2.13, 6.15, 7.05], [-8.51, -2.46, 8.74], [-2.13, 3.69, 10.75], [-2.13, 6.15, 12.41], [-8.52, -2.46, 14.1], [-8.52, 0.0, 16.11], [-2.13, 6.15, 17.81], [-8.52, -2.46, 20.76], [-2.13, 3.69, 22.46], [-2.13, 6.15, 24.47], [-8.52, -2.46, 26.16], [-8.51, -0.01, 27.84], [-2.12, 6.16, 29.87], [-8.53, -2.5, 31.58], [-2.13, -1.23, 7.05], [-2.12, 8.61, 8.74], [-4.26, 7.38, 10.75], [-2.13, -1.23, 12.41], [-2.13, 8.61, 14.1], [0.0, 0.0, 16.11], [-2.13, -1.23, 17.81], [-2.13, 8.61, 20.76], [-4.26, 7.38, 22.46], [-2.13, -1.23, 24.47], [-2.13, 8.61, 26.16], [-10.63, 3.67, 27.84], [-2.13, -1.23, 29.86], [-2.15, 8.63, 31.57], [-6.38, -4.29, 46.43], [-8.05, -6.5, 46.1], [-5.35, -3.39, 45.13], [-7.28, -5.15, 44.97], [-0.64, 2.11, 44.23], [-7.01, -3.37, 44.04], [-6.51, 6.7, 43.85], [-8.5, 4.87, 43.72], [-1.63, 3.06, 42.74], [-6.74, 5.16, 42.61], [-8.37, -4.02, 41.74], [-6.1, -2.2, 41.58], [-9.89, 4.24, 41.45], [-7.76, 6.2, 41.28], [-7.49, -5.17, 40.38], [-0.79, 0.51, 40.21], [-6.93, -3.46, 39.31], [-0.54, 2.2, 39.16], [-8.56, 4.94, 39.02], [-6.32, 6.76, 38.8], [-7.97, -2.42, 37.97], [-8.73, 3.34, 37.88], [-6.17, -2.15, 36.93], [-8.21, -3.98, 36.71], [-7.66, 6.03, 36.43], [-9.73, 4.27, 36.43], [-5.31, -3.19, 35.62], [-7.28, -5.07, 35.52], [-8.51, -5.87, 34.23], [-6.23, -3.96, 34.22], [-5.31, 3.08, 46.43], [-6.99, 0.88, 46.1], [-4.28, 3.99, 45.13], [-6.21, 2.23, 44.97], [-8.09, 2.11, 44.23], [-5.95, 4.01, 44.04], [-3.31, 3.01, 43.85], [-5.3, 1.18, 43.72], [-9.08, 3.06, 42.74], [-3.55, 1.47, 42.61], [-7.31, 3.36, 41.74], [-5.03, 5.18, 41.58], [-6.69, 0.55, 41.45], [-4.57, 2.51, 41.28], [-6.43, 2.21, 40.38], [-8.25, 0.51, 40.21], [-5.87, 3.92, 39.35], [-7.99, 2.19, 39.19], [-5.38, 1.26, 39.0], [-3.12, 3.06, 38.84], [-6.85, 4.93, 37.97], [-5.58, -0.33, 37.85], [-5.1, 5.25, 36.89], [-7.01, 3.34, 36.82], [-4.43, 2.42, 36.53], [-6.55, 0.63, 36.31], [-4.17, 4.21, 35.63], [-6.11, 2.43, 35.37], [-7.82, 2.06, 34.65], [-4.94, 3.26, 34.16], [-9.57, -0.61, 46.43], [-2.73, 4.57, 46.1], [-8.54, 0.3, 45.13], [-1.95, 5.92, 44.97], [-3.83, 5.8, 44.23], [-1.69, 7.7, 44.04], [-7.57, -0.67, 43.85], [-1.04, 4.87, 43.72], [-4.82, 6.75, 42.74], [-7.81, -2.22, 42.61], [-3.05, 7.05, 41.74], [-9.29, 1.49, 41.58], [-2.44, 4.24, 41.45], [-8.83, -1.18, 41.28], [-2.17, 5.9, 40.38], [-3.99, 4.2, 40.21], [-1.62, 7.61, 39.34], [-3.74, 5.9, 39.17], [-1.13, 4.94, 39.02], [-7.38, -0.62, 38.84], [-2.61, 8.64, 37.95], [-1.34, 3.37, 37.85], [-9.34, 1.54, 36.94], [-2.78, 7.06, 36.78], [-8.71, -1.27, 36.54], [-2.31, 4.34, 36.34], [-8.43, 0.54, 35.63], [-1.84, 6.12, 35.38], [-3.52, 5.7, 34.61], [-9.19, -0.42, 34.18], [-2.12, -0.61, 46.43], [-3.79, -2.81, 46.1], [-1.09, 0.3, 45.13], [-3.02, -1.46, 44.97], [-4.9, -1.58, 44.23], [-2.75, 0.32, 44.04], [-2.25, 10.39, 43.85], [-4.24, 8.56, 43.72], [-5.89, -0.63, 42.74], [-2.48, 8.85, 42.61], [-4.12, -0.33, 41.74], [-1.84, 1.49, 41.58], [-5.63, 7.93, 41.45], [-3.5, 9.89, 41.28], [-3.23, -1.48, 40.38], [-5.05, -3.17, 40.21], [-2.66, 0.24, 39.33], [-4.81, -1.48, 39.18], [-4.33, 8.64, 38.98], [-10.56, 3.06, 38.83], [-3.68, 1.27, 37.96], [-4.5, 7.06, 37.82], [-1.87, 1.59, 36.84], [-3.86, -0.33, 36.8], [-3.34, 9.78, 36.44], [-5.5, 7.97, 36.26], [-0.88, 0.52, 35.63], [-2.98, -1.25, 35.41], [-4.67, -1.66, 34.64], [-1.92, -0.42, 34.18]], "largest_force_eV_per_A": 0.064}, "notes_on_the_results": {"warnings": ["Spin–orbit coupling may close or invert GeSb₂Te₄'s gap, so its edges may be out by a few tenths of an eV.", "The Fermi level has reached r²SCAN's own valence band, whose carriers hold it back, so the barriers are less sure. The edges are read just behind the relaxed atoms.", "A negative barrier's size isn't reliable, since the edges were corrected after the charge had settled, and the k-mesh misses the band's extremum. It means that there is little or no barrier, and that the other is about the gap.", "The comparison with measurements had no search of the whole zone, and took every spin–orbit shift from r²SCAN, so it doesn't test how the edges of GeSb₂Te₄ are found here."]}, "run_times": ["structure search with the learned potential PET-MAD and D3 (218 atoms): 621 s on 16 vCPUs (AMD EPYC).", "r²SCAN+rVV10 potentials and edges of a bulk crystal in our DFT code (7 atoms): 18 s on 16 vCPUs (Intel Xeon).", "HSE06 band edges of a bulk crystal in our DFT code (7 atoms): 31 s on 16 vCPUs (AMD EPYC).", "r²SCAN+rVV10 relaxation of a slab in our DFT code, 4 runs (98 to 218 atoms): 82 to 3,851 s each on 16 vCPUs (AMD EPYC, Intel Xeon).", "r²SCAN+rVV10 single point of a slab in our DFT code (218 atoms): 420 s on 60 vCPUs (Intel Xeon).", "r²SCAN+rVV10 single point of a slab in our DFT code, 2 runs (98 to 120 atoms): 264 to 291 s each on 16 vCPUs (Intel Xeon).", "HSE06 band edges of GeSb₂Te₄, at listed points and over the zone, in our DFT code (7 atoms): 35 s on 16 vCPUs (Intel Xeon).", "HSE06 band edges of GeSb₂Te₄ over the zone, without and with spin–orbit coupling, each started from r²SCAN, in our DFT code (7 atoms): 131 s on 16 vCPUs (Intel Xeon)."]}